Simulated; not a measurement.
{"property": "local vibrational modes of a defect", "host": "polar orthorhombic HfO₂", "formula": "HfO2", "defect": "N on a site of O paired with Sr on a site of Hf", "symbol": "N_O–Sr_Hf", "charge": "+2", "space_group_of_the_host": "Pca2_1", "series": ["Local modes of N on a site of O paired with another defect, in polar orthorhombic HfO₂", "Local modes of N_O–Sr_Hf in polar orthorhombic HfO₂, by charge", "Local modes of N_O–Sr_Hf(+2) across hosts"], "method": "Every value is calculated by DFT, and not measured, in the plane-wave PAW program VASP 6.6.1, and is in the meta-GGA r²SCAN unless it's under another method's name. The cell has 96 sites, on the lattice of r²SCAN in our DFT code, with one mean-value k-point, a cutoff of 500 eV and the PAW files Hf_sv_GW, N_GW_new, O_GW_new and Sr_sv_GW. Its charge has a uniform background, and its forces no correction for that. Each run began with a rough one in PBEsol, from neutral atoms, whose mismatch in charge can set off a BRMIX warning there. The form and spin that it starts from were the lowest at this charge in HSE06, in a search of many sites, shapes and spins in our DFT code, on an earlier build, in which this charge is stable for some Fermi levels. That leaves out states whose carrier spreads into the host's bands. Such a search misses a lower form in about 4% of cases. r²SCAN relaxed that start, and moved the light atom (N#1) by ±0.02 Å along three axes. The other force constants began as the perfect supercell's in r²SCAN, with guessed springs for new bonds. Those that a local mode needs were then calculated, by further moves along it, until at least 95% of it lay along calculated moves. That analysis is by our own code. To compare methods, the screened hybrid HSE06 and the GGAs PBEsol and RPBE were each set to relax the defect in that cell, and to move it there along the highest of those modes, up to three (only the highest of a degenerate set), allowing for a small change in their shape. All keep that one lattice. Each method's own would change its values. There is no dispersion term, spin–orbit coupling, temperature or zero-point expansion of the lattice.", "lab_check": "For modes of heavier atoms, r²SCAN passed a check against 45 measured lines in semiconductors, with none in an oxide. It found no mode for one. Its harmonic values of the rest were 2.0% off on average and 9% at worst, and its changes between defects in one host were 8% off, with the right sign in 269 of the 270 that were over 3%. HSE06 was about 2% off, and PBEsol and RPBE 3 to 4% too low. Over both H and heavier atoms, 45 isotope shifts were 4.6% off. Most of the measured lines were read in abstracts, reviews and tables, and no mode in a gap of the host's bands was among them.", "known_error": "In 95 defects in oxides, nitrides and other crystals with wide gaps, a cell of about twice this size changed local modes by 0.5% on average and 2.6% at most, but for one that relaxed otherwise. A 2×2×2 k-mesh changed those of about 120 defects by 0.2% on average and 3% at most. Harder PAW files at 950 eV changed 115 defects' modes by 0.5% on average and 7% at most. Moving every atom changed three defects' by at most 0.2%. A mode near a band's edge can count as local in one cell and not in another, and one can be missed if it's weakly localised, above all in a gap, or if it lies mostly on a displaced neighbour. Under 1,000 cm⁻¹ HSE06's values, which come from its forces, are now and then rough. ", "definitions": "A local mode here lies outside the perfect crystal's phonon bands (over 1% above their top, or in a gap and 2.5% clear of them), and has at least 30% of its kinetic energy on the light atoms and their neighbours. The defect's other atoms may have modes of their own, which are given apart, and only where they were calculated and lie over 2% above the bands. The point group is that of the atoms within about 3 Å of the defect, to 0.05 Å. Modes that it makes degenerate are given as one, at their mean, since the cell's shape and its k-points can split them, and can lower the point group too. Wavenumbers are harmonic unless they're called anharmonic, and are for each element's commonest isotope. Whether a mode shows in infrared absorption or Raman scattering isn't calculated. A light atom's force constants and own wavenumbers are with every other atom held, along its three principal axes, and aren't lines of a spectrum. Its quartiles are those of the wavenumbers among which its kinetic energy along that axis is shared once all atoms move. Inside the host's bands these are rough, since they rest mostly on the perfect crystal's force constants, and are no sharp lines. A small v is a vacancy.", "structure_in_r²SCAN": {"shape": "One N lies between the sites, with 2 O at 1.35 to 1.37 Å, 3 Hf at 2.31 to 2.57 Å and 1 Sr at 2.62 Å. One Sr lies on a 7-fold site of Hf, with 7 O at 2.32 to 2.87 Å and 1 N at 2.62 Å. A 3-fold site of O is empty, 1.28 Å from the N and 1.81 Å from the Sr. Those two atoms are 2.62 Å apart.", "point_group": "C1", "atoms_Å": {"N#1": "0.000 0.000 0.000", "O#2": "-0.130 0.134 -1.334", "O#3": "-1.179 -0.422 0.552", "Hf#4": "-0.774 1.488 1.594", "Hf#5": "-1.178 -1.820 -1.230", "Hf#6": "1.784 1.359 -1.251", "Sr#7": "1.772 -1.327 1.407"}, "largest_force_left_eV/Å": 0.008}, "electrons_in_r²SCAN": {"net_spin_μB": 1, "moments_in_the_atoms'_spheres_μB": {"N#1": 0.45, "O#2": 0.18, "O#3": 0.14}, "least_gap_within_one_spin_at_the_k_point_eV": 2.04, "energies_of_other_net_spins_above_it_unrelaxed_eV": {"3 μB": 4.73}}, "top_of_the_host's_phonon_bands_in_r²SCAN": "786 cm⁻¹, from the force constants of a perfect cell of 144 sites. Those lack the long-range field of the longest longitudinal optical waves, which may lie higher, or in a gap. Without that field a gap among the optical bands can also close, and a mode in it then isn't listed.", "local_modes": [{"r²SCAN_wavenumber_cm⁻¹": 1120, "degeneracy": 1, "lies": "42% above the host's phonon bands", "shares_of_its_kinetic_energy": {"N#1": 0.57, "O#2": 0.29, "O#3": 0.13}, "moves_for_a_longest_of_1": {"N#1": "0.68 0.20 0.70", "O#2": "-0.17 0.04 -0.64", "O#3": "-0.42 -0.15 0.07"}, "changes_of_bonds_with_those_moves": {"N#1–O#2": 1.4, "N#1–O#3": 0.8, "N#1–Hf#4": -0.39, "N#1–Hf#5": 0.82, "N#1–Hf#6": -0.24, "N#1–Sr#7": -0.74}, "isotopes_in_r²SCAN": [{"change": "¹⁵N in place of ¹⁴N at N#1", "wavenumber_cm⁻¹": 1098, "shift_cm⁻¹": -21.5}, {"change": "¹⁸O in place of ¹⁶O at O#2", "wavenumber_cm⁻¹": 1102, "shift_cm⁻¹": -17.6}], "by_method_cm⁻¹": {"r²SCAN": 1120, "HSE06": 1203, "PBEsol": 1108, "RPBE": 1084}, "methods'_range_as_%_of_their_mean": 10.5}, {"r²SCAN_wavenumber_cm⁻¹": 950, "degeneracy": 1, "lies": "21% above the host's phonon bands", "motion": "N#1 moves to and fro between O#2 and O#3, lengthening one distance as it shortens the other: an asymmetric stretch.", "shares_of_its_kinetic_energy": {"N#1": 0.57, "O#3": 0.29, "O#2": 0.12}, "moves_for_a_longest_of_1": {"N#1": "0.62 0.31 -0.72", "O#2": "0.01 -0.08 0.42", "O#3": "-0.58 -0.26 0.20"}, "changes_of_bonds_with_those_moves": {"N#1–O#2": -1.11, "N#1–O#3": 1.58, "N#1–Hf#4": 0.51, "N#1–Hf#5": 0.17, "N#1–Hf#6": -0.96, "N#1–Sr#7": 0.13}, "isotopes_in_r²SCAN": [{"change": "¹⁵N in place of ¹⁴N at N#1", "wavenumber_cm⁻¹": 931, "shift_cm⁻¹": -18.1}, {"change": "¹⁸O in place of ¹⁶O at O#3", "wavenumber_cm⁻¹": 934, "shift_cm⁻¹": -15.7}], "by_method_cm⁻¹": {"r²SCAN": 950, "HSE06": 1063, "PBEsol": 968, "RPBE": 928}, "methods'_range_as_%_of_their_mean": 13.8}], "light_atoms_in_r²SCAN": [{"atom": "N#1", "neighbours_Å": {"O#2": 1.347, "O#3": 1.368, "Hf#4": 2.314, "Hf#5": 2.492, "Hf#6": 2.567, "Sr#7": 2.623}, "principal_axes": [{"axis": "-0.69 -0.24 -0.69", "force_constant_eV/Å²": 40.9, "own_wavenumber_cm⁻¹": 891, "quartiles_cm⁻¹": [390, 1120, 1120]}, {"axis": "-0.60 -0.35 0.72", "force_constant_eV/Å²": 27.5, "own_wavenumber_cm⁻¹": 731, "quartiles_cm⁻¹": [110, 950, 950]}, {"axis": "-0.41 0.91 0.09", "force_constant_eV/Å²": 7.02, "own_wavenumber_cm⁻¹": 369, "quartiles_cm⁻¹": [300, 340, 430]}]}], "bonds_by_method_Å": {"mean from N#1 to O#2 and O#3": {"r²SCAN": 1.357, "HSE06": 1.337, "PBEsol": 1.355, "RPBE": 1.368}}, "host_crystal": {"primitive_cell_Å": ["0.0000 5.0301 0.0000", "0.0000 0.0000 5.0588", "5.2461 0.0000 0.0000"], "supercell_matrices": {"96 sites": [[0, 0, 2], [1, 2, 0], [-2, 0, 1]]}}, "run_times": ["r²SCAN relaxation, force constants and local modes, in VASP, in the small cell (96 atoms): 3,644 s on 32 vCPUs (AMD EPYC).", "HSE06 relaxation and displacements, in VASP, in the small cell (96 atoms): 13,035 s on 32 vCPUs (Intel Xeon).", "PBEsol relaxation and displacements, in VASP, in the small cell (96 atoms): 2,085 s on 32 vCPUs (AMD EPYC).", "RPBE relaxation and displacements, in VASP, in the small cell (96 atoms): 1,647 s on 32 vCPUs (Intel Xeon).", "r²SCAN single point at another spin, in VASP, in the small cell (96 atoms): 268 s on 32 vCPUs (AMD EPYC)."]}